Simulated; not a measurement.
{"material": "Pm-3m YZn(110) on P-4m2 AlInAs₂(100) [zincblende (110)]", "family": "metals on semiconductors and insulators", "design": {"substrate": "AlInAs2", "film": "YZn", "fit": 1}, "method": "One abrupt interface between two stoichiometric slabs in vacuum, at 0 K, with the film strained to the substrate. Indices are on the axes of each space group's standard setting. Each crystal was relaxed beforehand in r²SCAN+rVV10 in VASP. The learned potential PET-MAD ranked its faces and endings, and with D3 chose the arrangement, and but for magnetic metals and some other magnets set the film's thinning and inner displacements and each slab's far face, which DFT holds as they are. r²SCAN+rVV10 in our DFT code (PAW, 480 eV, dipole correction) relaxed up to 6 Å on each side of the interface, and the same atoms of each slab alone, for up to three pairs of endings. The values are those of the pair with the highest work of separation less the cost of its two cuts, which is the potential's less what the bare slabs gain in DFT. Band edges are those of the unstrained bulk crystals in HSE06, plus any spin–orbit shift from r²SCAN in VASP, lined up by the atoms' potentials in each slab's middle, and followed to the interface along any field there.", "check_against_measurements": {"summary": "The barriers were compared with published measurements on 249 pairs, whatever face was measured and with a pair's two barriers related by its measured gap, and were 0.45 eV off for electrons and 0.53 for holes (root mean square), with the largest misses on wide gaps. Their differences between two substrates under one metal beat predicting none, though for electrons only narrowly without the gaps of over 5 eV, but those between two metals on one substrate didn't: they were 0.44 eV off against 0.38, though 70% of those measured at 0.2 eV or more had the right sign. The works were compared with those of 62 pairs, mostly from liquid drops on ceramics or glass and then raised by 28% (the median by which the solid metals' calculated surface energies exceed their liquids' measured surface tensions), and were 0.76 J/m² too high on average, most of all on nitrides, SiC and diamond, and their differences were worse than predicting none (1.04 against 0.54 J/m²). The dipole is unchecked. Where two metals' barriers were calculated to differ by 0.65 eV or more, the measured difference was typically a third of that, so a ranking of metals is the calculation's, and may not hold in real contacts. The 25 electron barriers that were calculated at 0.6 eV or less, with 1.5 eV or more for holes, were 0.5 eV too low on average. About a fifth of the library was added after this comparison: most of its magnets, ordered alloys and semimetals, every crystal of over 24 atoms, and those with Pr, Nd or a noble gas. Eleven electron barriers with those metals, seven of them Cr's, were then 0.77 eV off, or 0.43 without Cr on BN, which was 2.2 eV too low. Three more were stopped unfinished.", "properties": {"electron barrier": {"bar": "missed, with an error in a change of substrate of 0.63 eV, against a bar of 0.40 and 1.31 for predicting no change", "least_change_taken_as_resolved": "0.65 eV"}, "hole barrier": {"bar": "missed, with an error in a change of substrate of 0.80 eV, against a bar of 0.40 and 1.71 for predicting no change", "least_change_taken_as_resolved": "0.8 eV"}}, "failed": {"a barrier's change between two metals on one substrate": "an error of 0.44 eV, against a bar of 0.40 and 0.38 for predicting no change", "work of separation": "an error in a change of 1.04 J/m², against a bar of 0.45 and 0.54 for predicting no change"}}, "known_limit": "Against measurements of liquid metals on crystals with a gap, this method's works of separation did worse than predicting no change. They are those of ideal, clean faces, and can be many times the measured ones, above all on diamond, SiC and nitrides.", "warnings": ["Under this face, AlInAs₂'s ordered cell has planes with unlike shares of In and Al, where a random alloy's are alike. So its bare levels and the values belong to this ordering and ending, and needn't be the alloy's.", "AlInAs₂ is a small ordered cell, which stands for a crystal whose mixed atoms are usually disordered. Its gap and band edges may differ from a random one's by a few tenths of an eV.", "Nothing tests how far the two crystals would react in time, or whether this interface could be grown. Other faces, endings or oxygen contents can give very different values."], "caution": "Some of these results are doubtful; see the notes after them.", "substrate": {"formula": "AlInAs2", "space_group": "P-4m2", "lattice_lengths_A": [4.14, 4.14, 5.898], "face": "(100)", "cells_in_the_ending": 1, "outer_planes_before_relaxing": "InAs, AlAs at 2.1 Å", "on_the_relaxed_bare_face": "each element's outermost atom lies at a depth of 0.0 Å for As, 0.7 Å for In and 2.2 Å for Al", "hse06_gap_eV": 1.4, "r2scan_rvv10_gap_without_spin_orbit_coupling_eV": 1.22, "spin_orbit_coupling_included": true, "bare_ionisation_energy_eV": 5.33, "bare_electron_affinity_eV": 3.93}, "film": {"formula": "YZn", "space_group": "Pm-3m", "lattice_lengths_A": [3.553, 3.553, 3.553], "face": "(110)", "cells_in_the_ending": 1, "outer_planes_before_relaxing": "YZn, YZn at 2.5 Å", "on_the_relaxed_bare_face": "each element's outermost atom lies at a depth of 0.0 Å for Y and 0.0 Å for Zn", "note": "The lattice lengths are the unstrained crystal's, and the bare levels the strained film's.", "bare_work_function_eV": 3.73}, "fit": "4 cells of YZn(110) on 3 of AlInAs₂(100), with [001] along [011], in 73.3 Å² and 112 atoms; the film is strained by +1.7% and +0.9% in the plane and −0.9% along its normal", "values": {"electron_barrier_eV": 0.38, "hole_barrier_eV": 1.02, "work_of_separation_J_per_m2": 1.78, "shortest_distance_across_A": 2.72, "interface_dipole_eV": -0.59}, "standard_errors": {}, "definitions": {"electron_barrier_eV": "The substrate's conduction edge less the Fermi level.", "hole_barrier_eV": "The Fermi level less the substrate's valence edge.", "work_of_separation_J_per_m2": "The energy to part the interface into two relaxed slabs, with the film still strained.", "shortest_distance_across_A": "The shortest distance between an atom of the substrate and one of the film.", "interface_dipole_eV": "How far joining raises the film's levels against the substrate's, from where a common vacuum level puts them."}, "search": ["the learned potential PET-MAD, with D3's dispersion, relaxed 32 placings of 2 pairs of endings, and has a work of separation of 1.83 J/m² for this one", "AlInAs₂ ends, before relaxing and in one cell of its face, in InAs, AlAs at 2.1 Å", "YZn ends, before relaxing and in one cell of its face, in YZn, YZn at 2.5 Å", "AlInAs₂'s indices are on its ordered cell's axes, and its (100) is the (110) face of its parent zincblende"], "other_endings": ["in the same DFT with AlInAs₂ ending in AlAs, InAs at 2.1 Å, which ranks 0.08 J/m² behind: electron barrier 0.31 eV, hole barrier 1.09 eV, dipole −0.62 eV and work of separation 1.70 J/m², with a bare ionisation energy of 5.44 eV for AlInAs₂ and Zn–Al nearest across (its joined cell's furthest atom, of Y, moved 0.78 Å)"], "bonding": "shortest distance across 2.72 Å (Zn–In, the film's atom first); contacts within 1.17 times their covalent radii and 0.7 Å of both atoms' shortest: Zn–In 5.5 per nm² at 2.72–2.96 Å, Y–As 9.6 per nm² at 2.74–3.57 Å, Zn–As 1.4 per nm² at 2.82 Å, Y–In 6.8 per nm² at 2.98–3.38 Å", "structure": {"cell_A": [[4.14, 5.898, 0.0], [-8.28, 5.898, 0.0], [0.0, 0.0, 50.4]], "symbols": "Al As In As Al As In As Al As In As Al As In As Al As In As Al As In As Al As In As Al As In As Al As In As Al As In As Al As In As Al As In As Al As In As Al As In As Al As In As Al As In As Al As In As Al As In As Y Zn Y Zn Y Zn Y Zn Y Zn Y Zn Y Zn Y Zn Y Zn Y Zn Y Zn Y Zn Y Zn Y Zn Y Zn Y Zn Y Zn Y Zn Y Zn Y Zn", "substrate_atoms": 72, "positions_from_the_learned_potential_A": [[-2.07, 8.45, 8.29], [-4.14, 7.37, 7.55], [-4.14, 5.93, 9.78], [-2.07, 10.22, 9.96], [-2.07, 8.83, 12.0], [-4.14, 7.47, 11.95], [-4.14, 5.9, 14.05], [-2.07, 10.2, 14.05], [-2.07, 8.85, 16.12], [-4.14, 7.5, 16.12], [-4.14, 5.9, 18.19], [-2.07, 10.2, 18.19], [-2.07, 8.85, 20.26], [-4.14, 7.5, 20.26], [-4.14, 5.9, 22.32], [-2.07, 10.2, 22.32], [-2.07, 8.85, 24.39], [-4.14, 7.5, 24.39], [-4.1, 5.85, 26.41], [-2.07, 10.23, 26.45], [-1.99, 8.87, 28.48], [-4.13, 7.59, 28.36], [-4.37, 6.4, 30.6], [-1.86, 10.03, 30.63], [-6.21, 8.45, 8.29], [-0.0, 1.47, 7.55], [0.0, 0.03, 9.78], [2.07, 4.32, 9.96], [-6.21, 8.83, 12.0], [-0.0, 1.58, 11.95], [0.0, 0.0, 14.05], [2.07, 4.3, 14.05], [2.07, 2.95, 16.12], [0.0, 1.6, 16.12], [0.0, 0.0, 18.19], [2.07, 4.3, 18.19], [2.07, 2.95, 20.26], [0.0, 1.6, 20.26], [0.0, 0.0, 22.32], [2.07, 4.3, 22.32], [2.07, 2.95, 24.39], [0.0, 1.6, 24.39], [4.1, 5.9, 26.48], [2.03, 4.31, 26.42], [1.99, 2.87, 28.39], [-0.07, 1.51, 28.69], [-4.13, 11.44, 30.66], [1.87, 3.94, 30.54], [-2.07, 2.56, 8.29], [-0.0, 7.37, 7.55], [0.0, 5.93, 9.78], [-2.07, 4.32, 9.96], [-2.07, 2.93, 12.0], [-0.0, 7.47, 11.95], [-0.0, 5.9, 14.05], [-2.07, 4.3, 14.05], [-2.07, 2.95, 16.12], [0.0, 7.5, 16.12], [-0.0, 5.9, 18.19], [-2.07, 4.3, 18.19], [-2.07, 2.95, 20.26], [0.0, 7.5, 20.26], [-0.0, 5.9, 22.32], [-2.07, 4.3, 22.32], [-2.07, 2.95, 24.39], [0.0, 7.5, 24.39], [0.0, 5.94, 26.48], [-2.02, 4.28, 26.5], [-2.06, 3.05, 28.64], [0.06, 7.52, 28.58], [0.17, 6.12, 30.79], [-2.09, 4.47, 30.74], [-1.89, 7.62, 42.85], [1.22, 7.62, 42.81], [0.18, 6.15, 40.39], [-0.85, 9.1, 40.43], [-1.89, 7.62, 37.92], [1.22, 7.62, 37.92], [0.23, 6.05, 35.62], [-0.96, 8.87, 35.28], [-2.28, 7.93, 32.66], [0.78, 7.52, 33.15], [2.25, 4.67, 42.85], [-2.92, 10.57, 42.81], [-3.96, 9.1, 40.39], [3.29, 6.15, 40.43], [2.25, 4.68, 37.92], [-2.92, 10.57, 37.92], [-4.01, 9.18, 35.45], [-0.64, 0.48, 35.32], [2.26, 4.86, 33.1], [-7.21, 5.54, 33.15], [-3.96, 4.67, 42.85], [-0.85, 4.67, 42.81], [-1.89, 3.2, 40.39], [-2.92, 6.15, 40.43], [-3.96, 4.68, 37.92], [-0.85, 4.68, 37.92], [-1.98, 3.17, 35.42], [-2.81, 6.3, 35.24], [-4.04, 4.6, 32.94], [-1.0, 5.15, 33.26], [0.18, 1.72, 42.85], [-4.99, 7.62, 42.81], [-6.03, 6.15, 40.39], [1.22, 3.2, 40.43], [0.18, 1.73, 37.92], [-4.99, 7.62, 37.92], [-5.93, 6.1, 35.56], [1.09, 2.94, 35.19], [-0.38, 2.41, 32.14], [-5.28, 7.5, 33.13]], "relaxed_positions_A": [[-2.07, 8.45, 8.29], [-4.14, 7.37, 7.55], [-4.14, 5.93, 9.78], [-2.07, 10.22, 9.96], [-2.07, 8.83, 12.0], [-4.14, 7.47, 11.95], [-4.14, 5.9, 14.05], [-2.07, 10.2, 14.05], [-2.07, 8.85, 16.12], [-4.14, 7.5, 16.12], [-4.14, 5.9, 18.19], [-2.07, 10.2, 18.19], [-2.07, 8.85, 20.26], [-4.14, 7.5, 20.26], [-4.14, 5.9, 22.32], [-2.07, 10.2, 22.32], [-2.07, 8.85, 24.39], [-4.14, 7.5, 24.39], [-4.11, 5.86, 26.43], [-2.08, 10.23, 26.44], [-1.98, 8.88, 28.48], [-4.14, 7.61, 28.36], [-4.36, 6.41, 30.61], [-1.86, 10.03, 30.63], [-6.21, 8.45, 8.29], [-0.0, 1.47, 7.55], [0.0, 0.03, 9.78], [2.07, 4.32, 9.96], [-6.21, 8.83, 12.0], [-0.0, 1.58, 11.95], [0.0, 0.0, 14.05], [2.07, 4.3, 14.05], [2.07, 2.95, 16.12], [0.0, 1.6, 16.12], [0.0, 0.0, 18.19], [2.07, 4.3, 18.19], [2.07, 2.95, 20.26], [0.0, 1.6, 20.26], [0.0, 0.0, 22.32], [2.07, 4.3, 22.32], [2.07, 2.95, 24.39], [0.0, 1.6, 24.39], [4.09, 5.91, 26.5], [2.03, 4.3, 26.42], [1.98, 2.89, 28.41], [-0.07, 1.51, 28.69], [-4.13, 11.41, 30.67], [1.83, 4.02, 30.54], [-2.07, 2.56, 8.29], [-0.0, 7.37, 7.55], [0.0, 5.93, 9.78], [-2.07, 4.32, 9.96], [-2.07, 2.93, 12.0], [-0.0, 7.47, 11.95], [0.0, 5.9, 14.05], [-2.07, 4.3, 14.05], [-2.07, 2.95, 16.12], [0.0, 7.5, 16.12], [0.0, 5.9, 18.19], [-2.07, 4.3, 18.19], [-2.07, 2.95, 20.26], [0.0, 7.5, 20.26], [0.0, 5.9, 22.32], [-2.07, 4.3, 22.32], [-2.07, 2.95, 24.39], [0.0, 7.5, 24.39], [0.02, 5.95, 26.49], [-2.02, 4.31, 26.48], [-2.04, 3.1, 28.64], [0.09, 7.57, 28.53], [0.23, 6.26, 30.82], [-2.02, 4.59, 30.71], [-1.89, 7.53, 42.93], [1.22, 7.53, 42.9], [0.18, 6.07, 40.48], [-0.85, 9.01, 40.52], [-1.9, 7.54, 38.0], [1.21, 7.54, 38.0], [0.21, 5.94, 35.67], [-0.97, 8.79, 35.32], [-2.3, 7.95, 32.72], [0.77, 7.46, 33.22], [2.25, 4.58, 42.93], [-2.92, 10.48, 42.9], [-3.96, 9.02, 40.48], [3.28, 6.06, 40.52], [2.24, 4.59, 38.0], [-2.93, 10.49, 38.0], [-4.02, 9.13, 35.49], [-0.64, 0.42, 35.37], [2.26, 4.83, 33.11], [-7.22, 5.55, 33.18], [-3.96, 4.58, 42.93], [-0.85, 4.58, 42.9], [-1.89, 3.12, 40.48], [-2.92, 6.06, 40.52], [-3.96, 4.59, 38.0], [-0.86, 4.59, 38.0], [-2.01, 3.09, 35.45], [-2.83, 6.25, 35.25], [-4.02, 4.57, 32.93], [-0.99, 5.15, 33.27], [0.18, 1.63, 42.93], [-4.99, 7.53, 42.9], [-6.03, 6.07, 40.48], [1.22, 3.12, 40.52], [0.17, 1.64, 38.0], [-5.0, 7.54, 38.0], [-5.91, 5.97, 35.59], [1.06, 2.87, 35.31], [-0.42, 2.44, 32.11], [-5.29, 7.48, 33.17]], "largest_force_eV_per_A": 0.029}, "notes_on_the_results": {"warnings": ["The joined cell has rearranged, moving an atom of Y in YZn by 1.4 Å, and another search could end elsewhere."]}, "run_times": ["structure search with the learned potential PET-MAD and D3 (112 atoms): 308 s on 16 vCPUs (AMD EPYC).", "r²SCAN+rVV10 potentials and edges of a bulk crystal in our DFT code (4 atoms): 4 s on 16 vCPUs (AMD EPYC).", "HSE06 band edges of a bulk crystal in our DFT code (4 atoms): 7 s on 16 vCPUs (AMD EPYC).", "r²SCAN+rVV10 relaxation of a slab in our DFT code, 5 runs (40 to 112 atoms): 28 to 203 s each on 16 vCPUs (AMD EPYC, Intel Xeon).", "r²SCAN+rVV10 single point of a slab in our DFT code, 5 runs (40 to 112 atoms): 46 to 614 s each on 16 vCPUs (AMD EPYC, Intel Xeon)."]}